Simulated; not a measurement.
{"subject": "Diffusion of the Co vacancy along the coincidence interface of Si-terminated CoSi2(111) with β-Si3N4(0001)", "series": ["Vacancies, alone or with a guest, diffusing along the coincidence interface of Si-terminated CoSi2(111) with β-Si3N4(0001), in which the moving element changes", "Diffusion of the Co vacancy along interfaces of CoSi2 (fluorite), in which the liner or cap changes"], "method": "Plane-wave PAW r²SCAN, at a cutoff of 510 eV, with no spin–orbit coupling, zero-point energy, tunnelling or entropy. The periodic cell has 116 sites and one defect, 7.5 Å from its images. Its size is fixed, as are the atoms at its second interface, 15.3 Å away through the CoSi2 and 12.0 Å on the other side. The perfect crystal's cell has 96 sites, and meshes that are about as dense. A learned potential proposed the defect's forms and the hops between them, some of several atoms at once, from 4.5 Å into the CoSi2, where heights are negative, to 1.0 Å beyond the interface. Any Si site of the Si3N4 in that zone counted as the wire's do. An optimiser of ours then relaxed on r²SCAN's forces the forms that might be lowest, and the forms and saddles of the lowest routes, aiming at 0.03 eV/Å, on 6 k-points and with a Gaussian smearing of 0.25 eV. Those runs had no spin. Hops in which atoms pass from site to site in a ring round the cell, or that take an antisite about half its width from the rest of the defect, were left out. Each relaxed hop was traced from end to end, in steps that move no atom by more than about 1 Å, so a short one may have no points but its ends and its top. No frequencies were calculated. Each energy is a single point on 42 k-points, with a search for lower electronic states, extrapolated from a smearing of 0.15 eV. There the program solves a few k-points and interpolates to the rest, and the search's trials take a coarser mesh. The other methods are such single points on r²SCAN's deciding structures, on 42 k-points, scaled to their own volume of CoSi2: PBEsol (480 eV, lengths × 0.9993) and RPBE (480 eV, lengths × 1.0144). Lengths, charges and moments are r²SCAN's. A route is a chain of hops that carries the defect on without end, at least partly along the named direction, and its migration barrier is its highest point over that defect's lowest form. Either element could hop into the vacancy, making antisites near it (up to three in the search's starts), so the defect is any such group that lacks one Co atom, and it travels whole. Routes that need a second vacancy are left out. The clean interface has the crystal's composition, and a strongly bound defect may mean that a real one doesn't. Each migration barrier counts from the lowest state in its own cell, so where the interface binds the mover it can have a higher one than the crystal and still carry more.", "known_errors": "In random cases without a gap, a second search, twice as hard and on another potential, changed the easiest direction's value by 0.03 eV on average (2% of the mean value), and by over 0.1 eV in 4 of 32, and the other direction's by 0.02 eV on average (1% of the mean value), and by over 0.1 eV in 3 of 32. In tests, mostly of metals' grain boundaries, a new search in a cell of about twice the area changed the easiest direction's value by 0.15 eV on average (8% of the mean value), and by over 0.1 eV in 7 of 12, and the other direction's by 0.13 eV on average (6% of the mean value), and by over 0.1 eV in 3 of 11. One ordered boundary or interface at 0 K isn't a real one, which is more disordered and has many routes. ", "lab_check": "This sort missed its lab check, of activation energies along wires' interfaces. Differences between liners or caps were off by 0.39 eV, or 128% of their measured size. Real liners and caps are often amorphous, and ours are crystals.", "clean_interface": {"method": "r²SCAN", "surface_cells_of_wire_and_partner": [4, 1], "angle_between_their_shortest_lattice_vectors_deg": 0.0, "wire_strain_percent": 0, "partner_principal_strains_percent": [-1.2, -1.2], "wire_thickness_A": 15.3, "partner_thickness_A": 11.9, "wire_atoms_in_a_full_layer": 12, "wire_atoms_added_at_the_interface": 0, "wires_outer_layers": [{"atoms": 12, "spacing_from_the_partners_first_layer_A": 2.38}], "pairs_across_the_interface": {"Co-N": {"shortest_A": 2.93}, "Co-Si": {"shortest_A": 2.3, "within_2.84_A": {"pairs_per_nm2": 6.1, "mean_A": 2.3}}, "Si-N": {"shortest_A": 1.77, "within_2.18_A": {"pairs_per_nm2": 8.2, "mean_A": 1.8}}, "Si-Si": {"shortest_A": 2.6, "within_2.66_A": {"pairs_per_nm2": 6.1, "mean_A": 2.6}}}, "a_layer_of_the_wire": "It has 3 planes, over which its values are means. The outermost plane is 1.64 Å from the partner's first layer.", "work_of_parting_one_layer_within_the_wire_J_m2": 3.13, "found_by": "learned potentials' searches over translations and the number of the wire's formula units, with the lowest forms relaxed in r²SCAN. The orientation and termination were chosen, and the interface was kept sharp."}, "doubts": ["Some of these results are doubtful; see the notes after them."], "in_the_perfect_crystal": [{"defect": "the Co vacancy", "searched": {"PET-OMAT": {"starts": 76, "forms": 35, "paths": 218}, "r²SCAN": {"forms": 7, "paths": 2, "further_tops_looked_at": 4}}, "forms": [{"form": "A", "emptiest_Co_site_before_it_was_emptied": {"neighbours_A": {"Si": [2.3, 2.3, 2.3, 2.3, 2.3, 2.3, 2.3, 2.3]}, "next_atom_beyond_those_A": 3.76, "Voronoi_volume_A3": 10.6}, "nearest_atom_to_that_site_now_A": 2.27, "over_the_lowest_form_eV": {"r²SCAN": 0.0}}, {"form": "B", "emptiest_Co_site_before_it_was_emptied": {"neighbours_A": {"Si": [2.3, 2.3, 2.3, 2.3, 2.3, 2.3, 2.3, 2.3]}, "next_atom_beyond_those_A": 3.76, "Voronoi_volume_A3": 10.6}, "nearest_atom_to_that_site_now_A": 2.27, "host_atoms_well_off_their_sites": 1, "over_the_lowest_form_eV": {"r²SCAN": 1.42}}, {"form": "C", "antisites": ["Si on Co, 4.4 Å from the empty site"], "element_of_the_empty_site": "Si", "emptiest_Si_site_before_it_was_emptied": {"neighbours_A": {"Co": [2.3, 2.3, 2.3, 2.3], "Si": [2.66, 2.66, 2.66, 2.66, 2.66, 2.66]}, "next_atom_beyond_those_A": 3.76, "Voronoi_volume_A3": 13.5}, "nearest_atom_to_that_site_now_A": 2.15, "over_the_lowest_form_eV": {"r²SCAN": 2.16}}, {"form": "D", "antisites": ["Co on Si, 2.3 Å from the empty site", "Si on Co, 3.8 Å from the empty site"], "element_of_the_empty_site": "Co", "emptiest_Co_site_before_it_was_emptied": {"neighbours_A": {"Si": [2.3, 2.3, 2.3, 2.3, 2.3, 2.3, 2.3, 2.3]}, "next_atom_beyond_those_A": 3.76, "Voronoi_volume_A3": 10.6}, "nearest_atom_to_that_site_now_A": 1.95, "over_the_lowest_form_eV": {"r²SCAN": 2.42}}, {"form": "E", "antisites": ["Si on Co, 3.8 Å from the empty site"], "atoms_between_sites": ["Co"], "element_of_the_empty_site": "Co", "emptiest_Co_site_before_it_was_emptied": {"neighbours_A": {"Si": [2.3, 2.3, 2.3, 2.3, 2.3, 2.3, 2.3, 2.3]}, "next_atom_beyond_those_A": 3.76, "Voronoi_volume_A3": 10.6}, "nearest_atom_to_that_site_now_A": 2.16, "host_atoms_well_off_their_sites": 1, "over_the_lowest_form_eV": {"r²SCAN": 2.59}}, {"form": "F", "antisites": ["Si on Co, 2.3 Å from the empty site", "Si on Co, 2.3 Å from the empty site"], "atoms_between_sites": ["Co"], "element_of_the_empty_site": "Si", "emptiest_Si_site_before_it_was_emptied": {"neighbours_A": {"Co": [2.3, 2.3, 2.3, 2.3], "Si": [2.66, 2.66, 2.66, 2.66, 2.66, 2.66]}, "next_atom_beyond_those_A": 3.76, "Voronoi_volume_A3": 13.5}, "nearest_atom_to_that_site_now_A": 1.96, "host_atoms_well_off_their_sites": 1, "over_the_lowest_form_eV": {"r²SCAN": 2.94}}, {"form": "G", "emptiest_Co_site_before_it_was_emptied": {"neighbours_A": {"Si": [2.3, 2.3, 2.3, 2.3, 2.3, 2.3, 2.3, 2.3]}, "next_atom_beyond_those_A": 3.76, "Voronoi_volume_A3": 10.6}, "nearest_atom_to_that_site_now_A": 2.26, "host_atoms_well_off_their_sites": 2, "over_the_lowest_form_eV": {"r²SCAN": 3.37}}], "main_hops": [{"hop": 1, "between_forms": ["A", "B"], "atoms_that_move_A": [["Co", 2.55]], "Co_at_the_top": {"neighbours_A": {"Si": [2.13, 2.14, 2.16, 2.17]}, "next_atom_beyond_those_A": 2.74, "Voronoi_volume_A3": 13.2, "Bader_charge_e": -0.87}, "top_over_its_two_ends_eV": {"r²SCAN": [2.63, 1.2]}, "top_over_the_lowest_form_eV": {"r²SCAN": 2.63}}], "lowest_route_in_any_direction": {"hops_in_a_repeat": 2, "repeat_A": 3.76, "highest_hop": 1, "migration_barrier_eV": {"r²SCAN": 2.63, "PBEsol": 2.56, "RPBE": 2.32}}}], "at_the_interface": [{"defect": "the Co vacancy", "searched": {"PET-OMAT": {"starts": 474, "forms": 292, "paths": 748}, "r²SCAN": {"forms": 9, "paths": 5, "further_tops_looked_at": 21}}, "forms": [{"form": "A", "emptiest_Co_site_before_it_was_emptied": {"height_A": -1.67, "neighbours_A": {"Si": [2.26, 2.28, 2.28, 2.28, 2.37, 2.37, 2.37]}, "next_atom_beyond_those_A": 3.47, "Voronoi_volume_A3": 12.5}, "nearest_atom_to_that_site_now_A": 2.2, "over_the_lowest_form_eV": {"r²SCAN": 0.0}}, {"form": "B", "emptiest_Co_site_before_it_was_emptied": {"height_A": -1.49, "neighbours_A": {"Si": [2.24, 2.24, 2.27, 2.3, 2.3, 2.35, 2.36, 2.42]}, "next_atom_beyond_those_A": 2.93, "Voronoi_volume_A3": 10.7}, "nearest_atom_to_that_site_now_A": 2.19, "over_the_lowest_form_eV": {"r²SCAN": 0.67}}, {"form": "C", "antisites": ["Si on Co, 4.4 Å from the empty site"], "element_of_the_empty_site": "Si", "emptiest_Si_site_before_it_was_emptied": {"height_A": -1.09, "neighbours_A": {"N": [1.86], "Co": [2.24, 2.24, 2.24], "Si": [2.51, 2.51, 2.51, 2.6, 2.6, 2.6]}, "next_atom_beyond_those_A": 3.46, "Voronoi_volume_A3": 11.5}, "nearest_atom_to_that_site_now_A": 1.89, "over_the_lowest_form_eV": {"r²SCAN": 1.15}}, {"form": "D", "emptiest_Co_site_before_it_was_emptied": {"height_A": -1.49, "neighbours_A": {"Si": [2.24, 2.24, 2.27, 2.3, 2.3, 2.35, 2.36, 2.42]}, "next_atom_beyond_those_A": 2.93, "Voronoi_volume_A3": 10.7}, "nearest_atom_to_that_site_now_A": 2.0, "host_atoms_well_off_their_sites": 1, "over_the_lowest_form_eV": {"r²SCAN": 1.32}}, {"form": "E", "emptiest_Co_site_before_it_was_emptied": {"height_A": -1.49, "neighbours_A": {"Si": [2.24, 2.24, 2.27, 2.3, 2.3, 2.35, 2.36, 2.42]}, "next_atom_beyond_those_A": 2.93, "Voronoi_volume_A3": 10.7}, "nearest_atom_to_that_site_now_A": 2.12, "host_atoms_well_off_their_sites": 1, "over_the_lowest_form_eV": {"r²SCAN": 1.44}}, {"form": "F", "emptiest_Co_site_before_it_was_emptied": {"height_A": -1.49, "neighbours_A": {"Si": [2.24, 2.24, 2.27, 2.3, 2.3, 2.35, 2.36, 2.42]}, "next_atom_beyond_those_A": 2.93, "Voronoi_volume_A3": 10.7}, "nearest_atom_to_that_site_now_A": 2.18, "host_atoms_well_off_their_sites": 1, "over_the_lowest_form_eV": {"r²SCAN": 1.6}}, {"form": "G", "emptiest_Co_site_before_it_was_emptied": {"height_A": -1.49, "neighbours_A": {"Si": [2.24, 2.24, 2.27, 2.3, 2.3, 2.35, 2.36, 2.42]}, "next_atom_beyond_those_A": 2.93, "Voronoi_volume_A3": 10.7}, "nearest_atom_to_that_site_now_A": 2.06, "host_atoms_well_off_their_sites": 2, "over_the_lowest_form_eV": {"r²SCAN": 1.64}}, {"form": "H", "emptiest_Co_site_before_it_was_emptied": {"height_A": -1.67, "neighbours_A": {"Si": [2.26, 2.28, 2.28, 2.28, 2.37, 2.37, 2.37]}, "next_atom_beyond_those_A": 3.47, "Voronoi_volume_A3": 12.5}, "nearest_atom_to_that_site_now_A": 2.06, "host_atoms_well_off_their_sites": 1, "over_the_lowest_form_eV": {"r²SCAN": 1.87}}, {"form": "I", "emptiest_Co_site_before_it_was_emptied": {"height_A": -1.67, "neighbours_A": {"Si": [2.26, 2.28, 2.28, 2.28, 2.37, 2.37, 2.37]}, "next_atom_beyond_those_A": 3.47, "Voronoi_volume_A3": 12.5}, "nearest_atom_to_that_site_now_A": 2.02, "host_atoms_well_off_their_sites": 1, "over_the_lowest_form_eV": {"r²SCAN": 1.95}}], "main_hops": [{"hop": 1, "between_forms": ["B", "F"], "atoms_that_move_A": [["Co", 2.65]], "Co_at_the_top": {"height_A": -2.34, "neighbours_A": {"Si": [2.11, 2.13, 2.21, 2.27, 2.47]}, "next_atom_beyond_those_A": 2.83, "Voronoi_volume_A3": 13.4, "Bader_charge_e": -0.86}, "top_over_its_two_ends_eV": {"r²SCAN": [1.89, 0.97]}, "top_over_the_lowest_form_eV": {"r²SCAN": 2.56}}, {"hop": 2, "between_forms": ["I", "B"], "atoms_that_move_A": [["Co", 2.43]], "Co_at_the_top": {"height_A": -2.54, "neighbours_A": {"Si": [2.1, 2.12, 2.13, 2.26]}, "next_atom_beyond_those_A": 2.63, "Voronoi_volume_A3": 12.8, "Bader_charge_e": -0.94}, "top_over_its_two_ends_eV": {"r²SCAN": [0.75, 2.03]}, "top_over_the_lowest_form_eV": {"r²SCAN": 2.7}}, {"hop": 3, "between_forms": ["B", "F"], "atoms_that_move_A": [["Co", 2.34]], "Co_at_the_top": {"height_A": -2.39, "neighbours_A": {"Si": [2.16, 2.19, 2.22, 2.24]}, "next_atom_beyond_those_A": 2.6, "Voronoi_volume_A3": 13.1, "Bader_charge_e": -0.68}, "top_over_its_two_ends_eV": {"r²SCAN": [2.35, 1.43]}, "top_over_the_lowest_form_eV": {"r²SCAN": 3.02}}, {"hop": 4, "between_forms": ["A", "I"], "atoms_that_move_A": [["Co", 2.19]], "Co_at_the_top": {"height_A": -2.43, "neighbours_A": {"Si": [2.13, 2.15, 2.22, 2.27]}, "next_atom_beyond_those_A": 2.69, "Voronoi_volume_A3": 13.1}, "top_over_its_two_ends_eV": {"r²SCAN": [3.19, 1.24]}, "top_over_the_lowest_form_eV": {"r²SCAN": 3.19}}], "lowest_route_along_[-101]": {"hops_in_a_repeat": 6, "repeat_A": {"[-101]": 3.76, "[1-21]": 6.51}, "highest_hop": 4, "migration_barrier_eV": {"r²SCAN": 3.19, "PBEsol": 3.01, "RPBE": 2.81}}, "lowest_route_along_[1-21]": {"hops_in_a_repeat": 6, "repeat_A": {"[-101]": 3.76, "[1-21]": 6.51}, "highest_hop": 4, "migration_barrier_eV": {"r²SCAN": 3.19, "PBEsol": 3.01, "RPBE": 2.81}}}], "result": {"in the perfect crystal": {"migration_barrier_eV": {"r²SCAN": 2.63, "PBEsol": 2.56, "RPBE": 2.32}}, "along [-101]": {"migration_barrier_eV": {"r²SCAN": 3.19, "PBEsol": 3.01, "RPBE": 2.81}}, "along [1-21]": {"migration_barrier_eV": {"r²SCAN": 3.19, "PBEsol": 3.01, "RPBE": 2.81}}, "segregation_energy_eV_negative_if_bound": {"r²SCAN": -0.85, "PBEsol": -0.74, "RPBE": -0.76}, "easiest_top_over_the_lowest_state_in_the_perfect_crystal_eV": {"r²SCAN": 2.34, "PBEsol": 2.27, "RPBE": 2.05}, "easiest_direction_less_the_perfect_crystal_eV": {"r²SCAN": 0.56, "PBEsol": 0.45, "RPBE": 0.49}, "agreement": "The methods agree on the sign. In r²SCAN, PBEsol and RPBE the migration barrier is higher along the interface. They span 0.11 eV, or 20% of the largest.", "with_the_segregation_energy_counted": {"about": "That difference plus the segregation energy is the change in the activation energy of the flux that this defect carries, while it's dilute and in equilibrium with the perfect crystal. A strongly bound one soon fills its sites, and then gains less. Another defect may carry more.", "easiest_direction_less_the_perfect_crystal_eV": {"r²SCAN": -0.29, "PBEsol": -0.29, "RPBE": -0.27}, "agreement": "The methods agree on the sign. In r²SCAN, PBEsol and RPBE that flux has a lower activation energy along the interface. They span 0.02 eV, or 7% of the largest."}, "log10_rates": {"about": "The common logarithm of (kT/h) exp(−E/kT), per second, with that migration barrier as E. The prefactor is assumed, and entropies and correlation are left out, so it may be off by a few powers of ten. It's for a defect that is already there.", "at_100_C": {"easiest direction": {"r²SCAN": -30.2, "PBEsol": -27.8, "RPBE": -25.1, "spread": 5.1}, "perfect crystal": {"r²SCAN": -22.6, "PBEsol": -21.7, "RPBE": -18.4, "spread": 4.2}}, "at_400_C": {"easiest direction": {"r²SCAN": -10.7, "PBEsol": -9.4, "RPBE": -7.9, "spread": 2.8}, "perfect crystal": {"r²SCAN": -6.5, "PBEsol": -6.0, "RPBE": -4.2, "spread": 2.3}}}}, "structures": {"of": "the Co vacancy, at the interface, relaxed in r²SCAN", "cell_A": [[7.5171, 0.0, 0.0], [-3.7586, 6.51, 0.0], [3.7586, -2.17, 27.2728]], "interface_at_z_A": 13.64, "symbols": "Si Si Si Si Si Si Si Si Si Si Si N N N N Si Si Si N N N N Co Co Co Co Si Si Si Si Si Si Si Si Si Si Si Si Si Si Si Si Si Si Si Si Si Si Si Si Si Si Si Si Si Si Si Si Si Si Si N N N N Si Si Si N N N N Si Si Si N N N N Si Si Si N N N N Si Si Si N N N N Si Si Si N N N N Co Co Co Co Co Co Co Co Co Co Co Co Co Co Co", "lowest_form_A": [[5.54, -0.91, 26.28], [3.76, 2.17, 26.64], [9.3, -1.26, 26.28], [7.71, 2.17, 26.28], [0.17, 2.18, 0.62], [-1.96, 5.28, 0.62], [3.76, 2.17, 0.52], [1.78, 5.57, 0.62], [7.67, 2.65, 23.22], [5.14, -1.19, 23.22], [9.73, -1.46, 23.22], [-0.0, 4.34, 23.22], [6.12, 1.93, 23.26], [2.78, 4.34, 23.26], [2.37, 0.25, 23.26], [3.59, 3.98, 24.78], [2.27, 1.12, 24.78], [5.4, 1.41, 24.78], [3.76, 2.17, 24.77], [8.94, -1.88, 24.66], [8.43, 2.18, 24.66], [5.17, -0.29, 24.66], [-0.0, 4.34, 27.21], [9.51, 0.84, 27.04], [7.25, -2.15, 27.04], [5.78, 1.31, 27.04], [3.7, 0.01, 2.11], [1.91, 3.29, 2.11], [7.51, -0.0, 2.2], [5.64, 3.2, 2.11], [1.89, 1.06, 3.67], [-0.0, 4.34, 3.69], [5.65, 1.11, 3.67], [3.73, 4.34, 3.67], [1.87, 5.42, 5.2], [3.75, 2.17, 5.19], [-1.88, 5.42, 5.2], [-0.01, 2.17, 5.2], [3.74, 0.0, 6.77], [1.88, 3.26, 6.77], [7.51, -0.0, 6.72], [5.63, 3.24, 6.77], [3.79, 4.34, 8.25], [5.61, 1.04, 8.25], [-0.01, 4.33, 8.32], [1.84, 1.11, 8.25], [1.85, 5.49, 9.83], [3.75, 2.16, 9.72], [-1.94, 5.37, 9.83], [0.06, 2.15, 9.83], [5.68, 3.05, 11.36], [7.51, -0.0, 11.35], [2.03, 3.4, 11.36], [3.55, 0.06, 11.36], [3.49, 4.45, 12.87], [5.86, 1.25, 12.87], [-0.0, 4.34, 12.5], [1.9, 0.8, 12.87], [0.16, 2.54, 14.39], [5.23, -1.13, 14.39], [5.87, 5.1, 14.39], [-0.0, 4.34, 14.39], [6.07, 1.91, 14.5], [2.82, 4.31, 14.5], [2.37, 0.29, 14.5], [3.6, 3.86, 15.95], [2.37, 1.19, 15.95], [5.3, 1.46, 15.95], [3.75, 2.17, 15.95], [5.15, 4.59, 15.9], [0.96, 2.16, 15.9], [5.16, -0.25, 15.9], [0.18, 2.64, 17.37], [5.14, -1.16, 17.37], [5.94, 5.03, 17.37], [-0.0, 4.34, 17.36], [6.14, 1.93, 17.39], [2.78, 4.35, 17.39], [2.35, 0.23, 17.39], [3.56, 3.87, 18.86], [2.38, 1.15, 18.86], [5.33, 1.49, 18.86], [3.75, 2.17, 18.87], [5.13, 4.58, 18.84], [0.98, 2.15, 18.84], [5.15, -0.22, 18.84], [7.71, 2.64, 20.3], [5.13, -1.14, 20.3], [9.7, -1.49, 20.3], [-0.0, 4.34, 20.3], [6.14, 1.93, 20.32], [2.77, 4.36, 20.32], [2.36, 0.22, 20.32], [3.57, 3.87, 21.79], [2.38, 1.16, 21.79], [5.32, 1.48, 21.79], [3.76, 2.17, 21.8], [5.13, 4.59, 21.77], [0.98, 2.15, 21.77], [5.16, -0.23, 21.77], [-1.9, 5.38, 2.89], [0.04, 2.18, 2.88], [1.84, 5.46, 2.89], [3.76, 2.17, 2.88], [-0.01, 4.34, 6.01], [1.87, 1.09, 5.97], [3.76, 4.33, 5.97], [5.62, 1.08, 5.96], [1.93, 3.3, 9.1], [3.68, 0.02, 9.1], [5.65, 3.18, 9.11], [7.51, -0.0, 9.02], [5.47, -0.76, 12.15], [0.36, 2.14, 12.16], [5.43, 5.12, 12.15]], "top_of_the_easiest_route_A": [[5.54, -0.91, 26.28], [3.76, 2.17, 26.64], [9.3, -1.26, 26.28], [7.71, 2.17, 26.28], [0.17, 2.18, 0.62], [-1.96, 5.28, 0.62], [3.76, 2.17, 0.52], [1.78, 5.57, 0.62], [7.67, 2.65, 23.22], [5.14, -1.19, 23.22], [9.73, -1.46, 23.22], [-0.0, 4.34, 23.22], [6.12, 1.93, 23.26], [2.78, 4.34, 23.26], [2.37, 0.25, 23.26], [3.59, 3.98, 24.78], [2.27, 1.12, 24.78], [5.4, 1.41, 24.78], [3.76, 2.17, 24.77], [8.94, -1.88, 24.66], [8.43, 2.18, 24.66], [5.17, -0.29, 24.66], [-0.0, 4.34, 27.21], [9.51, 0.84, 27.04], [7.25, -2.15, 27.04], [5.78, 1.31, 27.04], [3.75, 0.04, 2.11], [1.97, 3.32, 2.11], [7.57, 0.03, 2.2], [5.7, 3.23, 2.11], [1.96, 1.1, 3.66], [0.07, 4.38, 3.67], [5.72, 1.15, 3.67], [3.79, 4.37, 3.64], [1.98, 5.49, 5.18], [3.87, 2.21, 5.18], [-1.78, 5.47, 5.18], [0.11, 2.24, 5.19], [3.89, 0.09, 6.75], [1.99, 3.32, 6.71], [7.64, 0.04, 6.74], [5.76, 3.31, 6.75], [3.91, 4.39, 8.18], [5.83, 1.15, 8.25], [0.17, 4.44, 8.26], [2.0, 1.19, 8.22], [1.98, 5.54, 9.82], [3.88, 2.35, 9.7], [-1.62, 5.55, 9.56], [0.24, 2.18, 9.78], [6.0, 2.91, 11.33], [7.57, 0.14, 11.37], [2.26, 3.49, 11.35], [3.85, 0.31, 11.36], [3.66, 4.61, 13.16], [5.94, 1.24, 12.88], [0.05, 4.4, 12.4], [2.07, 0.85, 12.77], [0.12, 2.56, 14.36], [5.13, -1.19, 14.4], [5.62, 4.99, 14.5], [-0.23, 4.35, 14.26], [6.04, 1.87, 14.5], [2.67, 4.2, 14.59], [2.2, 0.19, 14.41], [3.47, 3.76, 16.02], [2.27, 1.11, 15.88], [5.24, 1.4, 15.93], [3.68, 2.07, 15.91], [5.02, 4.5, 16.03], [0.91, 2.16, 15.88], [5.07, -0.3, 15.9], [0.12, 2.6, 17.36], [5.06, -1.2, 17.39], [5.87, 4.99, 17.43], [-0.08, 4.3, 17.35], [6.08, 1.88, 17.38], [2.68, 4.29, 17.45], [2.27, 0.19, 17.36], [3.5, 3.84, 18.9], [2.33, 1.12, 18.84], [5.29, 1.46, 18.86], [3.71, 2.14, 18.85], [5.07, 4.55, 18.89], [0.94, 2.12, 18.82], [5.1, -0.25, 18.84], [7.68, 2.62, 20.3], [5.1, -1.16, 20.32], [9.67, -1.5, 20.32], [-0.04, 4.32, 20.3], [6.11, 1.91, 20.31], [2.73, 4.33, 20.35], [2.33, 0.21, 20.32], [3.56, 3.86, 21.81], [2.36, 1.15, 21.79], [5.31, 1.48, 21.8], [3.74, 2.16, 21.8], [5.12, 4.58, 21.79], [0.96, 2.14, 21.76], [5.14, -0.23, 21.77], [-1.84, 5.41, 2.87], [0.11, 2.22, 2.88], [1.9, 5.5, 2.87], [3.82, 2.19, 2.87], [0.11, 4.42, 5.98], [1.98, 1.14, 5.96], [3.87, 4.38, 5.93], [5.77, 1.15, 5.98], [2.02, 3.38, 9.04], [3.91, 0.19, 9.11], [5.8, 3.31, 9.11], [7.67, -0.02, 9.1], [5.58, -0.78, 12.22], [0.52, 2.2, 12.17], [4.81, 4.68, 11.21]]}, "notes_on_the_results": {"doubts": ["This cell is only 7.5 Å wide, so its energies depend on the coverage. "]}, "run_times": ["search for forms and paths on the learned potential PET-OMAT (115 atoms): 3,353 s on 16 vCPUs (Intel Xeon).", "r²SCAN relaxations of forms, paths and saddles in the DFT code, 24 runs (95 to 115 atoms): 50 to 1,367 s each on 8 vCPUs (AMD EPYC, Intel Xeon).", "search for forms and paths on the learned potential PET-OMAT, 14 runs (95 to 115 atoms): 4 to 1,576 s each on 8 vCPUs (AMD EPYC, Intel Xeon).", "r²SCAN single point, with a search for lower electronic states, in the DFT code, 21 runs (95 to 116 atoms): 340 to 1,879 s each on 8 vCPUs (AMD EPYC, Intel Xeon).", "r²SCAN single point, with a search for lower electronic states, in the DFT code, in which at least one calculation stopped for want of memory, 2 runs (95 to 115 atoms): 644 to 1,094 s each on 8 vCPUs (AMD EPYC).", "r²SCAN single point, with a search for lower electronic states, in the DFT code (115 atoms): 6,935 s on 16 vCPUs (Intel Xeon).", "PBEsol stresses of the perfect crystal, for its lattice, in the DFT code (3 atoms): 6 s on 16 vCPUs (AMD EPYC).", "PBEsol single point, with a search for lower electronic states, in the DFT code, 6 runs (95 to 116 atoms): 219 to 577 s each on 8 vCPUs (AMD EPYC).", "RPBE stresses of the perfect crystal, for its lattice, in the DFT code (3 atoms): 6 s on 16 vCPUs (AMD EPYC).", "RPBE single point, with a search for lower electronic states, in the DFT code, 6 runs (95 to 116 atoms): 174 to 960 s each on 8 vCPUs (AMD EPYC, Intel Xeon).", "r²SCAN single point, with a search for lower electronic states, in the DFT code (95 atoms): 33 s on one H200."]}